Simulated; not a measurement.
{"formula": "Sr8Ni", "space_group": "Fm-3m", "property": "phonon-limited electrical resistivity", "method": {"name": "An attempt at harmonic phonons and their coupling to the electrons by linear response in r²SCAN, without spin–orbit coupling, and then at the Boltzmann equation, whose result our own script scales to the converged plasma energy", "program": "dft", "known_error": "In our tests it gave 0.35 to 1.6 times the measured resistivities of 37 compounds, and typically 0.85 times."}, "notes": ["Spin fluctuations are left out, and if they are strong here they would add to the resistivity.", "The remaining notes are on the crystal's structure and ground state.", "r²SCAN can give a metal moments that are too large, or that the real one lacks, and can choose the wrong order."], "caution": "Some of these results are doubtful; see the notes after them.", "values": {"resistivity_300K_microohm_cm": null}, "structure": {"cell": {"a": 12.17}, "sites": [["Sr", "8c", 0.25, 0.25, 0.25], ["Sr", "24e", 0.2431, 0, 0], ["Ni", "4a", 0, 0, 0]], "relaxed_in": "r²SCAN", "starting_structure": "a guess, made by putting other elements into another crystal's structure, and relaxing or resizing it with learned potentials"}, "ground_state": {"method": "r²SCAN", "program": "dft", "energy_above_hull_meV_per_atom": 12, "magnetic_order": "ferromagnetic", "kind_of_order_is_decided_in_this_method": false}, "notes_on_the_results": {"notes": ["No value is given. The ground state has moments, which a run in PBEsol didn't keep, and this calculation is of the crystal without them.", "The run's numbers follow all the same. They may be far off.", "The DFT code relaxed the crystal again in r²SCAN, where its volume is 0.5% smaller. Linear response gave its harmonic phonons and their coupling to the electrons, on a mesh that stands for a supercell 12 Å wide. The electrons' smearing of 0.4 eV, with which the phonons were calculated, can hide a weak charge-density wave. For the sums over the Fermi surface, the phonons and their coupling were interpolated onto a much denser mesh.", "By the Boltzmann equation, phonons give a perfect crystal 32.9 μΩ cm at 300 K.", "Carriers, in r²SCAN: a plasma energy of 1.96 eV, 0.96 states per eV per atom at the Fermi level, and a root mean square speed of 0.28 × 10⁶ m/s.", "Scattering: λ = 0.13, and λ_tr = 0.13 with each collision counted by how much it turns the current. Half of λ_tr comes from phonons under 8.1 meV. The lifetime, by Drude's formula, is 38.9 fs.", "In μΩ cm, the resistivity is 1207 λ_tr over the square of the plasma energy in eV, times 0.99 for how fully 300 K excites the phonons, and times 0.83 for the rest: the current favours the states that scatter least, and the bands change within kT of the Fermi level. With only the temperature and the phonons' excitation changed, as in Ziman's formula, it rises by 0.340% per K at 300 K, and falls to 7.36 μΩ cm at 77 K, where that formula errs high. Half of the resistivity at 77 K comes from phonons under 7.6 meV.", "The mean free path, weighted by the current, is 13.2 nm. A square wire 8 nm wide along an edge of the cubic cell would have 76.4 μΩ cm, if its walls scatter every electron diffusely. Wires in other directions may differ: in our two tests on cubic metals, they gave up to 7% more in NiAl, and about twice as much in ReO₃.", "By Drude's formula, the resistivity is scaled from the plasma energy on the Fermi surface's mesh to the converged one. The mean free path isn't scaled, and its change with the mesh isn't given. With an eighth of the points on the mesh for the Fermi surface, the resistivity comes out within 1%, and the wire's differs by under 1%. The density of states on the mesh for the Fermi surface is 3% above the converged one, so λ is probably about as much too high. The figure that is given for the states at the Fermi level is the converged one, and not the mesh's. The phonons' own mesh wasn't refined. At q = (0.5, 0.5, 0.5) in the reciprocal axes of the cell that is given, where a distortion would double the primitive cell, the phonons are merely interpolated, so an instability there could be missed.", "The remaining notes are on the crystal's structure and ground state.", "The magnetic order is undecided, since a rougher run with opposed spins, which are slight within the atomic spheres, ended near or below parallel spins and wasn't followed up."]}, "run_times": {"this_property": ["r²SCAN single point (9 atoms, 3×3×3 k-mesh): 12 s on 4 vCPUs (Intel Xeon).", "r²SCAN relaxation (9 atoms, 5×5×5 k-mesh, 4 steps): 35 s on 4 vCPUs (Intel Xeon).", "r²SCAN relaxation (9 atoms, 6×6×6 k-mesh, 2 steps): 7 s on 16 vCPUs (Intel Xeon).", "r²SCAN DFPT electron–phonon coupling with its ground state, Boltzmann resistivity and Eliashberg equations (9 atoms, 108 k-points, 4-point q-mesh, 2,048-point fine k- and q-mesh): 55 min on 32 vCPUs (Intel Xeon).", "Together these used 30 vCPU-hours."]}}